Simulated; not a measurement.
{"series": "Diffusion of Co in place of Ni, with one Ni vacancy, along interfaces of NiAl (CsCl type)", "what_changes": "the liner or cap", "about": "These values are gathered from the members' own records, and the series may have further members that aren't given here. A pair of members is compared in the methods that have both. The methods disagree on it if two put it in opposite orders, each by more than any stated margin, and it's otherwise too close to tell if one is within that margin. Signs are counted likewise. A percentage is null where the mean size is within the margin. Agreement between methods doesn't show that they're right.", "quantities": [{"quantity": "migration barrier in the easiest direction, in eV", "methods_and_checks": ["r²SCAN forms and saddles in the DFT code, from a learned potential's search, with the other methods as single points on those structures, scaled to their own lattices. They're at 0 K, with one defect in a small periodic cell. Each migration barrier counts from the lowest state in its own cell, so an interface that binds the mover can have a higher one than the crystal and still carry more. A migration barrier leaves out the cost of forming the defect. Antisites weren't sought beside a guest, while one of the host's own defects stands for any small group that was found with that atom less or more. Guests weren't tried inside the liner or cap. This sort missed its lab check, of activation energies along wires' interfaces. Differences between liners or caps were off by 0.39 eV, or 128% of their measured size. Real liners and caps are often amorphous, and ours are crystals."], "members": [{"member": "coincidence interface of NiAl(110) with O-terminated α-quartz SiO2(0001)", "note": "At the interface a lone Ni vacancy's lowest route passes through antisites in r²SCAN. Those weren't sought systematically beside the guest, so the guest's barrier may be too high, and its values don't compare with that vacancy's. The clean interface already has Ni on sites of the crystal's Al (1.3 to 1.6 Å from the plane). Sites here are named by their atoms in the clean cell. So a guest or vacancy in such an atom's place is really on the other sublattice, and its binding includes that antisite's removal, while the other element in its place restores the crystal's order.", "r²SCAN": 3.27, "PBEsol": 3.3, "RPBE": 2.79}, {"member": "coincidence interface of NiAl(110) with Si-terminated 3C-SiC(111)", "r²SCAN": 3.17, "PBEsol": 3.02, "RPBE": 2.83}], "agreement": {"margin": 0.05, "PBEsol against r²SCAN": {"on_each_member's_sign": {"agree": 2, "disagree": 0}, "on_each_pair's_order": {"agree": 1, "disagree": 0}, "mean_difference": -0.06, "mean_absolute_difference_as_percent_of_the_mean_size": 2.8, "mean_absolute_difference_in_changes_between_members_as_percent_of_their_mean_size": 180.0}, "RPBE against r²SCAN": {"on_each_member's_sign": {"agree": 2, "disagree": 0}, "on_each_pair's_order": {"agree": 0, "disagree": 0, "too_close_to_tell": 1}, "mean_difference": -0.41, "mean_absolute_difference_as_percent_of_the_mean_size": 12.7, "mean_absolute_difference_in_changes_between_members_as_percent_of_their_mean_size": 140.0}}}, {"quantity": "segregation energy of the lowest state, in eV (negative where it's bound)", "methods_and_checks": ["r²SCAN forms and saddles in the DFT code, from a learned potential's search, with the other methods as single points on those structures, scaled to their own lattices. They're at 0 K, with one defect in a small periodic cell. Each migration barrier counts from the lowest state in its own cell, so an interface that binds the mover can have a higher one than the crystal and still carry more. A migration barrier leaves out the cost of forming the defect. Antisites weren't sought beside a guest, while one of the host's own defects stands for any small group that was found with that atom less or more. Guests weren't tried inside the liner or cap. This sort missed its lab check, of activation energies along wires' interfaces. Differences between liners or caps were off by 0.39 eV, or 128% of their measured size. Real liners and caps are often amorphous, and ours are crystals. "], "members": [{"member": "coincidence interface of NiAl(110) with O-terminated α-quartz SiO2(0001)", "note": "At the interface a lone Ni vacancy's lowest route passes through antisites in r²SCAN. Those weren't sought systematically beside the guest, so the guest's barrier may be too high, and its values don't compare with that vacancy's. The clean interface already has Ni on sites of the crystal's Al (1.3 to 1.6 Å from the plane). Sites here are named by their atoms in the clean cell. So a guest or vacancy in such an atom's place is really on the other sublattice, and its binding includes that antisite's removal, while the other element in its place restores the crystal's order.", "r²SCAN": -1.16, "PBEsol": -1.02, "RPBE": -0.94}, {"member": "coincidence interface of NiAl(110) with Si-terminated 3C-SiC(111)", "r²SCAN": -0.37, "PBEsol": -0.2, "RPBE": -0.24}], "agreement": {"margin": 0.05, "PBEsol against r²SCAN": {"on_each_member's_sign": {"agree": 2, "disagree": 0}, "on_each_pair's_order": {"agree": 1, "disagree": 0}, "mean_difference": 0.155, "mean_absolute_difference_as_percent_of_the_mean_size": 20.3, "mean_absolute_difference_in_changes_between_members_as_percent_of_their_mean_size": 3.8}, "RPBE against r²SCAN": {"on_each_member's_sign": {"agree": 2, "disagree": 0}, "on_each_pair's_order": {"agree": 1, "disagree": 0}, "mean_difference": 0.175, "mean_absolute_difference_as_percent_of_the_mean_size": 22.9, "mean_absolute_difference_in_changes_between_members_as_percent_of_their_mean_size": 11.4}}}, {"quantity": "migration barrier in the easiest direction less the perfect crystal's, in eV", "methods_and_checks": ["r²SCAN forms and saddles in the DFT code, from a learned potential's search, with the other methods as single points on those structures, scaled to their own lattices. They're at 0 K, with one defect in a small periodic cell. Each migration barrier counts from the lowest state in its own cell, so an interface that binds the mover can have a higher one than the crystal and still carry more. A migration barrier leaves out the cost of forming the defect. Antisites weren't sought beside a guest, while one of the host's own defects stands for any small group that was found with that atom less or more. Guests weren't tried inside the liner or cap. This sort missed its lab check, of activation energies along wires' interfaces. Differences between liners or caps were off by 0.39 eV, or 128% of their measured size. Real liners and caps are often amorphous, and ours are crystals."], "members": [{"member": "coincidence interface of NiAl(110) with O-terminated α-quartz SiO2(0001)", "note": "At the interface a lone Ni vacancy's lowest route passes through antisites in r²SCAN. Those weren't sought systematically beside the guest, so the guest's barrier may be too high, and its values don't compare with that vacancy's. The clean interface already has Ni on sites of the crystal's Al (1.3 to 1.6 Å from the plane). Sites here are named by their atoms in the clean cell. So a guest or vacancy in such an atom's place is really on the other sublattice, and its binding includes that antisite's removal, while the other element in its place restores the crystal's order.", "r²SCAN": 0.08, "PBEsol": 0.18, "RPBE": -0.03}, {"member": "coincidence interface of NiAl(110) with Si-terminated 3C-SiC(111)", "r²SCAN": -0.03, "PBEsol": -0.1, "RPBE": 0.01}], "agreement": {"margin": 0.05, "PBEsol against r²SCAN": {"on_each_member's_sign": {"agree": 1, "disagree": 0, "too_close_to_tell": 1}, "on_each_pair's_order": {"agree": 1, "disagree": 0}, "mean_difference": 0.015, "mean_absolute_difference_as_percent_of_the_mean_size": 154.5, "mean_absolute_difference_in_changes_between_members_as_percent_of_their_mean_size": 154.5}, "RPBE against r²SCAN": {"on_each_member's_sign": {"agree": 0, "disagree": 0, "too_close_to_tell": 2}, "on_each_pair's_order": {"agree": 0, "disagree": 0, "too_close_to_tell": 1}, "mean_difference": -0.035, "mean_absolute_difference_as_percent_of_the_mean_size": 136.4, "mean_absolute_difference_in_changes_between_members_as_percent_of_their_mean_size": 136.4}}}, {"quantity": "activation energy of that mover's dilute flux in the easiest direction less the perfect crystal's, in eV (with the segregation energy counted)", "methods_and_checks": ["r²SCAN forms and saddles in the DFT code, from a learned potential's search, with the other methods as single points on those structures, scaled to their own lattices. They're at 0 K, with one defect in a small periodic cell. Each migration barrier counts from the lowest state in its own cell, so an interface that binds the mover can have a higher one than the crystal and still carry more. A migration barrier leaves out the cost of forming the defect. Antisites weren't sought beside a guest, while one of the host's own defects stands for any small group that was found with that atom less or more. Guests weren't tried inside the liner or cap. This sort missed its lab check, of activation energies along wires' interfaces. Differences between liners or caps were off by 0.39 eV, or 128% of their measured size. Real liners and caps are often amorphous, and ours are crystals. "], "members": [{"member": "coincidence interface of NiAl(110) with O-terminated α-quartz SiO2(0001)", "note": "At the interface a lone Ni vacancy's lowest route passes through antisites in r²SCAN. Those weren't sought systematically beside the guest, so the guest's barrier may be too high, and its values don't compare with that vacancy's. The clean interface already has Ni on sites of the crystal's Al (1.3 to 1.6 Å from the plane). Sites here are named by their atoms in the clean cell. So a guest or vacancy in such an atom's place is really on the other sublattice, and its binding includes that antisite's removal, while the other element in its place restores the crystal's order.", "r²SCAN": -1.08, "PBEsol": -0.84, "RPBE": -0.96}, {"member": "coincidence interface of NiAl(110) with Si-terminated 3C-SiC(111)", "r²SCAN": -0.4, "PBEsol": -0.31, "RPBE": -0.24}], "agreement": {"margin": 0.05, "PBEsol against r²SCAN": {"on_each_member's_sign": {"agree": 2, "disagree": 0}, "on_each_pair's_order": {"agree": 1, "disagree": 0}, "mean_difference": 0.165, "mean_absolute_difference_as_percent_of_the_mean_size": 22.3, "mean_absolute_difference_in_changes_between_members_as_percent_of_their_mean_size": 22.1}, "RPBE against r²SCAN": {"on_each_member's_sign": {"agree": 2, "disagree": 0}, "on_each_pair's_order": {"agree": 1, "disagree": 0}, "mean_difference": 0.14, "mean_absolute_difference_as_percent_of_the_mean_size": 18.9, "mean_absolute_difference_in_changes_between_members_as_percent_of_their_mean_size": 5.9}}}]}